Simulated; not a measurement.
{"material": "F-43m AlAs(110) on Pnma YScO₃(001)", "family": "junctions of semiconductors and insulators", "design": {"substrate": "YScO3", "film": "AlAs", "fit": 1}, "method": "One abrupt interface between two stoichiometric slabs in vacuum, at 0 K, with the film strained to the substrate. Indices are on the axes of each space group's standard setting. Each crystal was relaxed beforehand in r²SCAN+rVV10 in VASP. The learned potential PET-MAD ranked its faces and endings, and with D3 chose the arrangement, and but for magnetic metals and some other magnets set the film's thinning and inner displacements and each slab's far face, which DFT holds as they are. r²SCAN+rVV10 in our DFT code (PAW, 480 eV, dipole correction) relaxed up to 6 Å on each side of the interface, and the same atoms of each slab alone, for up to three pairs of endings. The values are those of the pair with the highest work of separation less the cost of its two cuts, which is the potential's less what the bare slabs gain in DFT. Band edges are those of the unstrained bulk crystals in HSE06, plus any spin–orbit shift from r²SCAN in VASP, lined up by the atoms' potentials in each slab's middle, and followed to the interface along any field there.", "check_against_measurements": {"summary": "The valence offsets were compared with published measurements on 103 pairs, whatever face was measured, and the conduction offsets on 40, many of them derived from measured gaps. They were 0.91 and 0.93 eV off (root mean square). Half of the valence offsets were within 0.38 eV, but 19 missed by over 1 eV, and the worst by 3.9 eV. Sorted afterwards, those with a face that is said to be made neutral by a partly filled plane, or with a warning of a field, did no better than predicting no change, and those with a gap of over 6 eV were about 1.2 eV off. The work and the dipole are unchecked. About a fifth of the library was added after this comparison: most of its magnets, ordered alloys and semimetals, every crystal of over 24 atoms, and those with Pr, Nd or a noble gas.", "properties": {"valence offset": {"bar": "missed, with a mean error in a change of 0.92 eV, against a bar of 0.35 and 1.76 for predicting no change", "least_change_taken_as_resolved": "0.95 eV"}, "conduction offset": {"bar": "missed, with a mean error in a change of 0.70 eV, against a bar of 0.35 and 1.42 for predicting no change", "least_change_taken_as_resolved": "0.95 eV"}}}, "known_limit": "Our DFT code often warns that a k-mesh, which is shifted off Γ, lacks the crystal's symmetry. For 107 bulk crystals with that warning, the HSE06 gaps were within 0.1 eV of VASP's. Its effect on the slabs is untested.", "warnings": ["Nothing tests how far the two crystals would react in time, or whether this interface could be grown. Other faces, endings or oxygen contents can give very different values."], "substrate": {"formula": "YScO3", "space_group": "Pnma", "lattice_lengths_A": [5.715, 7.888, 5.417], "face": "(001)", "cells_in_the_ending": 1, "outer_planes_before_relaxing": "O₂, O at 0.3 Å, Y₂Sc₂ at 1.0 Å, O at 1.7 Å", "on_the_relaxed_bare_face": "each element's outermost atom lies at a depth of 0.0 Å for O, 0.7 Å for Y and 0.8 Å for Sc", "hse06_gap_eV": 6.3, "r2scan_rvv10_gap_without_spin_orbit_coupling_eV": 5.03, "spin_orbit_coupling_included": true, "bare_ionisation_energy_eV": 6.72, "bare_electron_affinity_eV": 0.42}, "film": {"formula": "AlAs", "space_group": "F-43m", "lattice_lengths_A": [5.667, 5.667, 5.667], "face": "(110)", "cells_in_the_ending": 1, "outer_planes_before_relaxing": "AlAs, AlAs at 2.0 Å", "on_the_relaxed_bare_face": "each element's outermost atom lies at a depth of 0.0 Å for As and 0.7 Å for Al", "note": "The lattice lengths are the unstrained crystal's, and the bare levels the strained film's.", "hse06_gap_eV": 1.98, "r2scan_rvv10_gap_without_spin_orbit_coupling_eV": 1.76, "spin_orbit_coupling_included": true, "bare_ionisation_energy_eV": 5.74, "bare_electron_affinity_eV": 3.76}, "fit": "2 cells of AlAs(110) on 1 of YScO₃(001), with [001] along [100], in 45.1 Å² and 106 atoms; the film is strained by +0.8% and −1.6% in the plane and +0.0% along its normal", "values": {"valence_offset_eV": 2.7, "conduction_offset_eV": -1.62, "work_of_separation_J_per_m2": 2.03, "shortest_distance_across_A": 1.83, "interface_dipole_eV": 1.72, "alignment": "straddling (type I), with the lower conduction edge in AlAs and the higher valence edge in AlAs"}, "standard_errors": {}, "definitions": {"valence_offset_eV": "The film's valence edge less the substrate's.", "conduction_offset_eV": "The film's conduction edge less the substrate's.", "work_of_separation_J_per_m2": "The energy to part the interface into two relaxed slabs, with the film still strained.", "shortest_distance_across_A": "The shortest distance between an atom of the substrate and one of the film.", "interface_dipole_eV": "How far joining raises the film's levels against the substrate's, from where a common vacuum level puts them."}, "search": ["the learned potential PET-MAD, with D3's dispersion, relaxed 32 placings, and has a work of separation of 2.15 J/m² for this one", "YScO₃ ends, before relaxing and in one cell of its face, in O₂, O at 0.3 Å, Y₂Sc₂ at 1.0 Å, O at 1.7 Å", "AlAs ends, before relaxing and in one cell of its face, in AlAs, AlAs at 2.0 Å"], "other_endings": [], "bonding": "shortest distance across 1.83 Å (Al–O, the film's atom first); contacts within 1.17 times their covalent radii and 0.7 Å of both atoms' shortest: Al–O 6.7 per nm² at 1.83–1.84 Å, As–Sc 4.4 per nm² at 2.76 Å, As–Y 8.9 per nm² at 3.16–3.21 Å", "structure": {"cell_A": [[5.715, 0.0, 0.0], [0.0, 7.888, 0.0], [0.0, 0.0, 50.4]], "symbols": "O O O Y Sc Sc Y O O O O O O Y Sc Sc Y O O O O O O Y Sc Sc Y O O O O O O Y Sc Sc Y O O O O O O Y Sc Sc Y O O O O O O Y Sc Sc Y O O O O O O Y Sc Sc Y O O O Al As Al As Al As Al As Al As Al As Al As Al As Al As Al As Al As Al As Al As Al As Al As Al As Al As Al As", "substrate_atoms": 70, "positions_from_the_learned_potential_A": [[2.09, 3.76, 7.46], [2.09, 0.18, 7.46], [0.33, 5.92, 7.72], [3.08, 1.97, 8.2], [0.22, 7.85, 8.24], [0.22, 3.98, 8.24], [2.61, 5.92, 8.23], [5.35, 1.97, 8.49], [4.06, 4.49, 9.31], [4.07, 7.34, 9.31], [1.08, 4.36, 10.0], [1.09, 7.46, 10.0], [2.53, 1.97, 10.27], [5.36, 5.91, 10.78], [2.9, 7.87, 10.95], [2.9, 3.96, 10.95], [0.38, 1.97, 11.06], [3.2, 5.92, 11.65], [4.61, 3.38, 11.99], [4.61, 0.57, 11.99], [1.76, 3.41, 12.62], [1.76, 0.53, 12.62], [0.33, 5.92, 12.94], [3.22, 1.97, 13.54], [0.0, 0.0, 13.64], [0.0, 3.94, 13.64], [2.49, 5.92, 13.75], [5.39, 1.97, 14.35], [3.96, 4.48, 14.67], [3.96, 7.36, 14.67], [1.1, 4.48, 15.33], [1.1, 7.36, 15.33], [2.53, 1.97, 15.65], [5.35, 5.92, 16.25], [2.86, 0.0, 16.35], [2.86, 3.94, 16.35], [0.36, 1.97, 16.46], [3.18, 5.92, 17.06], [4.61, 3.41, 17.38], [4.61, 0.53, 17.38], [1.76, 3.41, 18.04], [1.76, 0.53, 18.04], [0.33, 5.92, 18.36], [3.22, 1.97, 18.96], [0.0, 0.0, 19.06], [0.0, 3.94, 19.06], [2.49, 5.92, 19.16], [5.39, 1.97, 19.76], [3.96, 4.48, 20.09], [3.96, 7.36, 20.09], [1.15, 4.47, 20.73], [1.14, 7.37, 20.74], [2.55, 1.97, 21.09], [5.35, 5.91, 21.63], [2.88, 0.02, 21.8], [2.88, 3.92, 21.8], [0.39, 1.96, 21.8], [3.17, 5.92, 22.5], [4.76, 3.56, 22.6], [4.75, 0.38, 22.61], [1.77, 3.4, 23.57], [1.75, 0.56, 23.55], [0.32, 5.92, 23.82], [2.66, 1.97, 24.99], [5.55, 7.88, 24.36], [5.55, 3.95, 24.36], [2.47, 5.9, 24.57], [4.91, 1.97, 25.12], [4.03, 4.63, 25.51], [4.02, 7.2, 25.5], [0.05, 5.9, 42.25], [1.22, 7.87, 42.94], [2.46, 7.87, 40.82], [3.9, 5.9, 40.71], [5.35, 5.91, 38.7], [1.08, 7.88, 38.75], [2.47, 7.88, 36.73], [3.91, 5.91, 36.72], [5.33, 5.9, 34.72], [1.05, 7.88, 34.72], [2.47, 7.88, 32.72], [3.91, 5.91, 32.72], [5.36, 5.91, 30.73], [1.05, 0.01, 30.74], [2.47, 7.85, 28.76], [3.91, 5.91, 28.79], [4.81, 5.92, 26.54], [1.11, 7.8, 26.79], [0.05, 1.96, 42.25], [1.22, 3.93, 42.94], [2.46, 3.93, 40.82], [3.9, 1.96, 40.71], [5.35, 1.96, 38.7], [1.08, 3.93, 38.75], [2.47, 3.93, 36.73], [3.91, 1.96, 36.72], [5.33, 1.96, 34.72], [1.05, 3.93, 34.72], [2.47, 3.93, 32.72], [3.91, 1.96, 32.72], [5.31, 1.97, 30.7], [1.05, 3.92, 30.74], [2.47, 3.97, 28.76], [3.88, 1.97, 28.67], [5.52, 1.97, 26.84], [1.11, 4.03, 26.79]], "relaxed_positions_A": [[2.09, 3.76, 7.46], [2.09, 0.18, 7.46], [0.33, 5.92, 7.72], [3.08, 1.97, 8.2], [0.22, 7.85, 8.24], [0.22, 3.98, 8.24], [2.61, 5.92, 8.23], [5.35, 1.97, 8.49], [4.06, 4.49, 9.31], [4.07, 7.34, 9.31], [1.08, 4.36, 10.0], [1.09, 7.46, 10.0], [2.53, 1.97, 10.27], [5.36, 5.91, 10.78], [2.9, 7.87, 10.95], [2.9, 3.96, 10.95], [0.38, 1.97, 11.06], [3.2, 5.92, 11.65], [4.61, 3.38, 11.99], [4.61, 0.57, 11.99], [1.76, 3.41, 12.62], [1.76, 0.53, 12.62], [0.33, 5.92, 12.94], [3.22, 1.97, 13.54], [0.0, 0.0, 13.64], [0.0, 3.94, 13.64], [2.49, 5.92, 13.75], [5.39, 1.97, 14.35], [3.96, 4.48, 14.67], [3.96, 7.36, 14.67], [1.1, 4.48, 15.33], [1.1, 7.36, 15.33], [2.53, 1.97, 15.65], [5.35, 5.92, 16.25], [2.86, 0.0, 16.35], [2.86, 3.94, 16.35], [0.36, 1.97, 16.46], [3.18, 5.92, 17.06], [4.61, 3.41, 17.38], [4.61, 0.53, 17.38], [1.76, 3.41, 18.04], [1.76, 0.53, 18.04], [0.33, 5.92, 18.36], [3.22, 1.97, 18.96], [0.0, 0.0, 19.06], [0.0, 3.94, 19.06], [2.49, 5.92, 19.16], [5.39, 1.97, 19.76], [3.96, 4.48, 20.09], [3.96, 7.36, 20.09], [1.14, 4.47, 20.73], [1.14, 7.36, 20.73], [2.55, 1.97, 21.09], [5.34, 5.92, 21.63], [2.88, 0.02, 21.8], [2.88, 3.92, 21.8], [0.4, 1.97, 21.81], [3.16, 5.92, 22.49], [4.76, 3.57, 22.59], [4.76, 0.38, 22.59], [1.76, 3.39, 23.55], [1.76, 0.56, 23.55], [0.32, 5.92, 23.82], [2.67, 1.97, 24.99], [5.54, 7.88, 24.35], [5.54, 3.95, 24.35], [2.47, 5.91, 24.58], [4.92, 1.97, 25.11], [4.03, 4.63, 25.49], [4.03, 7.2, 25.49], [0.05, 5.91, 42.28], [1.22, 7.88, 42.97], [2.46, 7.88, 40.85], [3.9, 5.91, 40.73], [5.35, 5.91, 38.73], [1.08, 7.89, 38.78], [2.47, 7.88, 36.75], [3.91, 5.91, 36.75], [5.33, 5.91, 34.75], [1.05, 7.88, 34.75], [2.47, 7.88, 32.75], [3.91, 5.91, 32.75], [5.35, 5.91, 30.75], [1.05, 0.01, 30.76], [2.47, 7.85, 28.77], [3.92, 5.91, 28.79], [4.83, 5.92, 26.53], [1.1, 7.79, 26.79], [0.05, 1.97, 42.28], [1.22, 3.94, 42.97], [2.46, 3.94, 40.85], [3.9, 1.96, 40.73], [5.35, 1.97, 38.73], [1.08, 3.94, 38.78], [2.47, 3.94, 36.75], [3.91, 1.97, 36.75], [5.33, 1.97, 34.75], [1.05, 3.94, 34.75], [2.47, 3.94, 32.75], [3.91, 1.97, 32.75], [5.3, 1.97, 30.72], [1.05, 3.92, 30.76], [2.47, 3.97, 28.78], [3.88, 1.97, 28.68], [5.52, 1.97, 26.84], [1.11, 4.03, 26.8]], "largest_force_eV_per_A": 0.064}, "run_times": ["structure search with the learned potential PET-MAD and D3 (106 atoms): 205 s on 16 vCPUs (AMD EPYC).", "r²SCAN+rVV10 potentials and edges of a bulk crystal in our DFT code, 2 runs (2 to 20 atoms): 4 to 13 s each on 16 vCPUs (AMD EPYC).", "HSE06 band edges of a bulk crystal in our DFT code (20 atoms): 14 s on 60 vCPUs (AMD EPYC).", "HSE06 band edges of a bulk crystal in our DFT code (2 atoms): 6 s on 16 vCPUs (AMD EPYC).", "r²SCAN+rVV10 relaxation of a slab in our DFT code, 3 runs (36 to 106 atoms): 24 to 139 s each on 16 vCPUs (AMD EPYC).", "r²SCAN+rVV10 single point of a slab in our DFT code, 3 runs (36 to 106 atoms): 16 to 151 s each on 16 vCPUs (AMD EPYC)."]}